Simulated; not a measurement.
{"material": "P-31m Ta₂N(10-10) on Immm Na₂PtO₂(011)", "family": "metals on semiconductors and insulators", "design": {"substrate": "Na2PtO2", "film": "Ta2N", "fit": 1}, "method": "One abrupt interface between two stoichiometric slabs in vacuum, at 0 K, with the film strained to the substrate. Indices are on the axes of each space group's standard setting. Each crystal was relaxed beforehand in r²SCAN+rVV10 in VASP. The learned potential PET-MAD ranked its faces and endings, and with D3 chose the arrangement, and but for magnetic metals and some other magnets set the film's thinning and inner displacements and each slab's far face, which DFT holds as they are. r²SCAN+rVV10 in our DFT code (PAW, 480 eV, dipole correction) relaxed up to 6 Å on each side of the interface, and the same atoms of each slab alone, for up to three pairs of endings. The values are those of the pair with the highest work of separation less the cost of its two cuts, which is the potential's less what the bare slabs gain in DFT. Band edges are those of the unstrained bulk crystals in HSE06, plus any spin–orbit shift from r²SCAN in VASP, lined up by the atoms' potentials in each slab's middle, and followed to the interface along any field there.", "check_against_measurements": {"summary": "The barriers were compared with published measurements on 249 pairs, whatever face was measured and with a pair's two barriers related by its measured gap, and were 0.45 eV off for electrons and 0.53 for holes (root mean square), with the largest misses on wide gaps. Their differences between two substrates under one metal beat predicting none, though for electrons only narrowly without the gaps of over 5 eV, but those between two metals on one substrate didn't: they were 0.44 eV off against 0.38, though 70% of those measured at 0.2 eV or more had the right sign. The works were compared with those of 62 pairs, mostly from liquid drops on ceramics or glass and then raised by 28% (the median by which the solid metals' calculated surface energies exceed their liquids' measured surface tensions), and were 0.76 J/m² too high on average, most of all on nitrides, SiC and diamond, and their differences were worse than predicting none (1.04 against 0.54 J/m²). The dipole is unchecked. Where two metals' barriers were calculated to differ by 0.65 eV or more, the measured difference was typically a third of that, so a ranking of metals is the calculation's, and may not hold in real contacts. The 25 electron barriers that were calculated at 0.6 eV or less, with 1.5 eV or more for holes, were 0.5 eV too low on average. About a fifth of the library was added after this comparison: most of its magnets, ordered alloys and semimetals, every crystal of over 24 atoms, and those with Pr, Nd or a noble gas. Eleven electron barriers with those metals, seven of them Cr's, were then 0.77 eV off, or 0.43 without Cr on BN, which was 2.2 eV too low. Three more were stopped unfinished.", "properties": {"electron barrier": {"bar": "missed, with an error in a change of substrate of 0.63 eV, against a bar of 0.40 and 1.31 for predicting no change", "least_change_taken_as_resolved": "0.65 eV"}, "hole barrier": {"bar": "missed, with an error in a change of substrate of 0.80 eV, against a bar of 0.40 and 1.71 for predicting no change", "least_change_taken_as_resolved": "0.8 eV"}}, "failed": {"a barrier's change between two metals on one substrate": "an error of 0.44 eV, against a bar of 0.40 and 0.38 for predicting no change", "work of separation": "an error in a change of 1.04 J/m², against a bar of 0.45 and 0.54 for predicting no change"}}, "known_limit": "Against measurements of liquid metals on crystals with a gap, this method's works of separation did worse than predicting no change. They are those of ideal, clean faces, and can be many times the measured ones, above all on diamond, SiC and nitrides. Our DFT code often warns that a k-mesh, which is shifted off Γ, lacks the crystal's symmetry. For 107 bulk crystals with that warning, the HSE06 gaps were within 0.1 eV of VASP's. Its effect on the slabs is untested.", "warnings": ["Nothing tests how far the two crystals would react in time, or whether this interface could be grown. Other faces, endings or oxygen contents can give very different values."], "caution": "Some of these results are doubtful; see the notes after them.", "substrate": {"formula": "Na2PtO2", "space_group": "Immm", "lattice_lengths_A": [3.136, 4.539, 9.351], "face": "(011)", "cells_in_the_ending": 1, "outer_planes_before_relaxing": "Na, O at 0.7 Å, Pt at 1.3 Å, O at 1.9 Å", "on_the_relaxed_bare_face": "each element's outermost atom lies at a depth of 0.0 Å for Na, 0.6 Å for O and 1.2 Å for Pt", "hse06_gap_eV": 3.19, "r2scan_rvv10_gap_without_spin_orbit_coupling_eV": 1.97, "spin_orbit_coupling_included": true, "bare_ionisation_energy_eV": 3.05, "bare_electron_affinity_eV": -0.14}, "film": {"formula": "Ta2N", "space_group": "P-31m", "lattice_lengths_A": [5.279, 5.279, 4.923], "face": "(10-10)", "cells_in_the_ending": 1, "outer_planes_before_relaxing": "Ta₂N, Ta₂N at 1.5 Å", "on_the_relaxed_bare_face": "each element's outermost atom lies at a depth of 0.0 Å for N and 0.2 Å for Ta", "note": "The lattice lengths are the unstrained crystal's, and the bare levels the strained film's.", "bare_work_function_eV": 4.21}, "fit": "2 cells of Ta₂N(10-10) on 3 of Na₂PtO₂(011), with [1-21-3] along [31-1], in 48.9 Å² and 129 atoms; the film is strained by −1.6% and −4.5% in the plane and +2.9% along its normal", "values": {"electron_barrier_eV": 0.84, "hole_barrier_eV": 2.35, "work_of_separation_J_per_m2": 2.11, "shortest_distance_across_A": 2.05, "interface_dipole_eV": 3.51}, "standard_errors": {}, "definitions": {"electron_barrier_eV": "The substrate's conduction edge less the Fermi level.", "hole_barrier_eV": "The Fermi level less the substrate's valence edge.", "work_of_separation_J_per_m2": "The energy to part the interface into two relaxed slabs, with the film still strained.", "shortest_distance_across_A": "The shortest distance between an atom of the substrate and one of the film.", "interface_dipole_eV": "How far joining raises the film's levels against the substrate's, from where a common vacuum level puts them."}, "search": ["the learned potential PET-MAD, with D3's dispersion, relaxed 32 placings, and has a work of separation of 2.50 J/m² for this one", "Na₂PtO₂ ends, before relaxing and in one cell of its face, in Na, O at 0.7 Å, Pt at 1.3 Å, O at 1.9 Å", "Ta₂N ends, before relaxing and in one cell of its face, in Ta₂N, Ta₂N at 1.5 Å"], "other_endings": [], "bonding": "shortest distance across 2.05 Å (Ta–O, the film's atom first); contacts within 1.17 times their covalent radii and 0.7 Å of both atoms' shortest: Ta–O 10.2 per nm² at 2.05–2.28 Å, N–Na 6.1 per nm² at 2.30–2.39 Å, Ta–Na 2.0 per nm² at 2.73 Å", "structure": {"cell_A": [[-4.704, -5.197, 0.0], [4.704, -5.197, 0.0], [0.0, 0.0, 48.0]], "symbols": "Na O Pt O Na Na O Pt O Na Na O Pt O Na Na O Pt O Na Na O Pt O Na Na O Pt O Na Na O Pt O Na Na O Pt O Na Na O Pt O Na Na O Pt O Na Na O Pt O Na Na O Pt O Na Na O Pt O Na Na O Pt O Na Na O Pt O Na Ta Ta N Ta Ta N Ta Ta N Ta Ta N Ta Ta N Ta Ta N Ta Ta N Ta Ta N Ta Ta N Ta Ta N Ta Ta N Ta Ta N Ta Ta N Ta Ta N Ta Ta N Ta Ta N Ta Ta N Ta Ta N", "substrate_atoms": 75, "positions_from_the_learned_potential_A": [[0.0, -5.18, 7.41], [-1.57, -3.69, 8.03], [-0.0, -2.52, 8.63], [3.13, -6.53, 9.22], [-1.58, -4.96, 9.98], [-1.57, -1.99, 11.41], [-0.0, -0.44, 12.15], [0.0, -4.45, 12.73], [-1.57, -3.26, 13.31], [-0.0, -1.72, 14.05], [-1.57, -3.96, 15.49], [-0.0, -2.42, 16.23], [3.14, -6.43, 16.81], [-0.0, -0.04, 17.39], [-0.0, -3.7, 18.13], [0.0, -0.74, 19.57], [-0.0, -4.41, 20.32], [-1.57, -3.22, 20.89], [-0.0, -2.02, 21.5], [3.1, -5.67, 22.19], [-0.09, -2.55, 23.69], [2.72, -6.53, 24.22], [-1.36, -5.09, 25.43], [0.24, -4.12, 26.34], [-1.27, -1.75, 26.22], [3.14, -5.18, 7.41], [1.57, -3.69, 8.03], [-1.57, -7.71, 8.63], [-3.14, -6.53, 9.22], [1.56, -4.96, 9.98], [1.57, -1.99, 11.41], [-1.57, -5.64, 12.15], [3.14, -4.45, 12.73], [1.57, -3.26, 13.31], [-1.57, -6.92, 14.05], [1.57, -3.96, 15.49], [-1.57, -7.62, 16.23], [-3.14, -6.43, 16.81], [-1.57, -5.24, 17.39], [3.14, -3.7, 18.13], [-1.57, -5.94, 19.57], [3.14, -4.41, 20.32], [1.57, -3.22, 20.89], [-1.56, -7.23, 21.52], [-3.12, -5.72, 22.18], [-1.48, -7.8, 23.76], [-2.95, -6.02, 24.5], [1.65, -5.15, 25.17], [3.25, -3.94, 25.99], [1.67, -2.34, 26.2], [-3.14, -5.18, 7.41], [-0.0, -8.88, 8.03], [1.57, -7.71, 8.63], [-0.0, -6.53, 9.22], [-0.01, -10.16, 9.98], [-0.0, -7.19, 11.41], [1.57, -5.64, 12.15], [-3.14, -4.45, 12.73], [0.0, -8.45, 13.31], [1.57, -6.92, 14.05], [0.0, -9.16, 15.49], [1.57, -7.62, 16.23], [0.0, -6.43, 16.81], [1.57, -5.24, 17.39], [-3.14, -3.7, 18.13], [1.57, -5.94, 19.57], [-3.14, -4.41, 20.32], [-0.0, -8.41, 20.89], [1.56, -7.21, 21.41], [0.04, -5.67, 22.19], [1.6, -8.22, 23.39], [0.05, -6.13, 24.41], [-4.49, -4.97, 25.3], [-2.28, -3.84, 26.82], [0.85, -7.64, 25.9], [-0.83, -3.48, 40.42], [-3.5, -5.3, 40.42], [0.19, -1.79, 40.59], [1.37, -2.67, 38.98], [3.71, -6.1, 38.98], [-2.16, -4.39, 39.03], [-3.32, -5.24, 37.4], [-1.01, -3.53, 37.4], [0.19, -1.79, 37.41], [3.7, -6.13, 35.85], [1.38, -2.65, 35.85], [0.19, -4.39, 35.86], [-3.33, -5.24, 34.28], [-1.0, -3.54, 34.28], [2.54, -6.99, 34.27], [1.39, -2.65, 32.7], [3.7, -6.13, 32.7], [0.19, -9.59, 32.7], [-1.01, -3.52, 31.18], [-3.31, -5.24, 31.15], [0.2, -1.78, 31.13], [1.45, -2.64, 29.58], [3.69, -6.14, 29.56], [2.53, -4.42, 29.47], [-3.44, -5.2, 27.96], [-0.82, -3.55, 28.21], [0.23, -1.79, 28.05], [-0.83, -8.68, 40.42], [1.21, -5.3, 40.42], [0.19, -6.99, 40.59], [1.37, -7.87, 38.98], [-0.99, -6.1, 38.98], [2.54, -4.39, 39.03], [1.39, -5.24, 37.4], [-1.01, -8.73, 37.4], [0.19, -6.99, 37.41], [-1.01, -6.13, 35.85], [1.38, -7.85, 35.85], [0.19, -9.58, 35.86], [1.38, -5.24, 34.28], [-1.0, -8.74, 34.28], [-2.16, -6.99, 34.27], [1.38, -7.85, 32.7], [-1.01, -6.13, 32.7], [0.2, -4.39, 32.7], [-1.03, -8.74, 31.16], [1.39, -5.25, 31.14], [0.18, -6.99, 31.14], [1.37, -7.85, 29.62], [-1.03, -6.17, 29.56], [-2.18, -4.39, 29.55], [1.19, -5.29, 28.06], [-0.9, -8.79, 27.99], [0.18, -7.06, 28.02]], "relaxed_positions_A": [[0.0, -5.18, 7.41], [-1.57, -3.69, 8.03], [-0.0, -2.52, 8.63], [3.13, -6.53, 9.22], [-1.58, -4.96, 9.98], [-1.57, -1.99, 11.41], [0.0, -0.44, 12.15], [0.0, -4.45, 12.73], [-1.57, -3.26, 13.31], [0.0, -1.72, 14.05], [-1.57, -3.96, 15.49], [0.0, -2.42, 16.23], [3.14, -6.43, 16.81], [0.0, -0.04, 17.39], [0.0, -3.7, 18.13], [0.0, -0.74, 19.57], [0.0, -4.41, 20.32], [-1.57, -3.22, 20.89], [-0.0, -2.04, 21.5], [3.11, -5.66, 22.25], [-0.1, -2.55, 23.76], [2.72, -6.55, 24.26], [-1.35, -5.08, 25.45], [0.23, -4.11, 26.36], [-1.31, -1.64, 26.32], [3.14, -5.18, 7.41], [1.57, -3.69, 8.03], [-1.57, -7.71, 8.63], [-3.14, -6.53, 9.22], [1.56, -4.96, 9.98], [1.57, -1.99, 11.41], [-1.57, -5.64, 12.15], [3.14, -4.45, 12.73], [1.57, -3.26, 13.31], [-1.57, -6.92, 14.05], [1.57, -3.96, 15.49], [-1.57, -7.62, 16.23], [-3.14, -6.43, 16.81], [-1.57, -5.24, 17.39], [3.14, -3.7, 18.13], [-1.57, -5.94, 19.57], [3.14, -4.41, 20.32], [1.57, -3.22, 20.89], [-1.56, -7.24, 21.51], [-3.12, -5.72, 22.22], [-1.47, -7.81, 23.8], [-2.93, -6.04, 24.5], [1.66, -5.12, 25.15], [3.29, -3.91, 25.97], [1.66, -2.34, 26.24], [-3.14, -5.18, 7.41], [-0.0, -8.88, 8.03], [1.57, -7.71, 8.63], [-0.0, -6.53, 9.22], [-0.01, -10.16, 9.98], [-0.0, -7.19, 11.41], [1.57, -5.64, 12.15], [-3.14, -4.45, 12.73], [0.0, -8.45, 13.31], [1.57, -6.92, 14.05], [0.0, -9.16, 15.49], [1.57, -7.62, 16.23], [0.0, -6.43, 16.81], [1.57, -5.24, 17.39], [-3.14, -3.7, 18.13], [1.57, -5.94, 19.57], [-3.14, -4.41, 20.32], [0.0, -8.41, 20.89], [1.57, -7.22, 21.41], [0.06, -5.67, 22.21], [1.61, -8.23, 23.42], [0.04, -6.12, 24.41], [-4.48, -4.95, 25.24], [-2.31, -3.83, 26.81], [0.85, -7.62, 25.9], [-0.85, -3.48, 40.39], [-3.51, -5.29, 40.39], [0.18, -1.79, 40.56], [1.35, -2.67, 38.95], [3.7, -6.1, 38.95], [-2.18, -4.39, 39.0], [-3.33, -5.24, 37.37], [-1.03, -3.53, 37.37], [0.18, -1.79, 37.38], [3.68, -6.12, 35.82], [1.37, -2.65, 35.82], [0.18, -4.38, 35.82], [-3.34, -5.23, 34.25], [-1.02, -3.53, 34.25], [2.53, -6.98, 34.24], [1.38, -2.65, 32.69], [3.68, -6.12, 32.69], [0.18, -9.58, 32.68], [-1.02, -3.52, 31.15], [-3.33, -5.23, 31.12], [0.19, -1.78, 31.15], [1.43, -2.61, 29.57], [3.69, -6.13, 29.57], [2.53, -4.41, 29.53], [-3.44, -5.18, 28.0], [-0.85, -3.54, 28.22], [0.21, -1.77, 28.06], [-0.85, -8.67, 40.39], [1.19, -5.29, 40.39], [0.18, -6.98, 40.56], [1.35, -7.87, 38.95], [-1.01, -6.1, 38.95], [2.53, -4.39, 39.0], [1.38, -5.24, 37.37], [-1.03, -8.73, 37.37], [0.18, -6.98, 37.38], [-1.02, -6.12, 35.82], [1.37, -7.84, 35.82], [0.18, -9.58, 35.82], [1.36, -5.23, 34.25], [-1.02, -8.73, 34.25], [-2.17, -6.98, 34.24], [1.36, -7.84, 32.7], [-1.02, -6.13, 32.69], [0.17, -4.38, 32.68], [-1.03, -8.74, 31.13], [1.37, -5.24, 31.13], [0.16, -6.99, 31.14], [1.36, -7.8, 29.61], [-1.04, -6.16, 29.55], [-2.21, -4.37, 29.54], [1.2, -5.22, 28.11], [-0.94, -8.78, 27.99], [0.17, -7.04, 28.03]], "largest_force_eV_per_A": 0.065}, "notes_on_the_results": {"warnings": ["The slab of Na₂PtO₂ carries a field, by which its levels are put 0.23 eV lower at the interface than in its middle. The values are less sure for that.", "The joined cell has rearranged, moving an atom of O in Na₂PtO₂ by 1.5 Å, and another search could end elsewhere.", "The crystals have begun to react or mix, and the values include that. These atoms have lost at least half of their shortest bonds to their own crystal, and are bonded to the other: 1 Pt of Na₂PtO₂ (from O to Ta)."]}, "run_times": ["structure search with the learned potential PET-MAD and D3 (129 atoms): 241 s on 16 vCPUs (AMD EPYC).", "r²SCAN+rVV10 potentials and edges of a bulk crystal in our DFT code (5 atoms): 5 s on 16 vCPUs (AMD EPYC).", "HSE06 band edges of a bulk crystal in our DFT code (5 atoms): 7 s on 16 vCPUs (AMD EPYC).", "r²SCAN+rVV10 relaxation of a slab in our DFT code, 3 runs (54 to 129 atoms): 63 to 500 s each on 16 vCPUs (AMD EPYC, Intel Xeon).", "r²SCAN+rVV10 single point of a slab in our DFT code (129 atoms): 452 s on 60 vCPUs (Intel Xeon).", "r²SCAN+rVV10 single point of a slab in our DFT code, 2 runs (54 to 75 atoms): 88 to 180 s each on 16 vCPUs (Intel Xeon)."]}